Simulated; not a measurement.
{"series": "Adsorption of TiCl4 on monoclinic HfO₂(-111), beyond DFT", "what_changes": "how the surface is ended", "about": "These values are gathered from the members' own records, and the series may have further members that aren't given here. A pair of members is compared in the methods that have both. The methods disagree on it if two put it in opposite orders, each by more than any stated margin, and it's otherwise too close to tell if one is within that margin. Signs are counted likewise. A percentage is null where the mean size is within the margin. Agreement between methods doesn't show that they're right.", "quantities": [{"quantity": "adsorption energy, in eV", "methods_and_checks": ["Plane-wave PAW DFT, with one adsorbate in a periodic slab's cell. A learned potential proposed the poses, r²SCAN+rVV10 relaxed the best, and the other functionals took its lowest structure, which they relaxed again on metals and left as it was elsewhere, so another form may be lower in them. Each value is for the lowest structure found in which the adsorbate stays whole, counted from the clean slab and the free adsorbate, and is negative for binding. A member that reacted in every start, or in effect in its lowest structure, is missing. Reactions weren't searched for and no barrier was calculated, so a member with no remark on a lower product may be only metastable too. Members can also differ in their cell, as each one's coverage shows, and unlike surfaces in their slab's thickness and in how fully they're ended. The methods beyond DFT are single points on r²SCAN+rVV10's structures. The RPA takes the whole slab and PBEsol's orbitals, and rSE adds renormalised single excitations. A CCSD(T)-corrected value is RPA+rSE's on the slab, or failing that r²SCAN+rVV10's, plus CCSD(T)'s difference from it on a capped cluster."], "members": [{"member": "bare monoclinic HfO₂(-111)", "note": "0.8 per nm²; Ti bonded to the surface's O at 1.75 Å; in r²SCAN+rVV10 its class is unchecked against measurements; in RPA+rSE its class is unchecked against measurements", "RPA+rSE": -3.11, "RPA": -2.87, "r²SCAN+rVV10": -3.1, "rev-vdW-DF2": -2.56, "RPBE-D3": -2.26, "HSE06-D3": -3.38, "ωB97M-V": -3.31}, {"member": "chlorinated monoclinic HfO₂(-111), with 2.3 terminal Cl and 6.9 bridging Cl per nm²", "note": "0.8 per nm²; no bond to the surface; in r²SCAN+rVV10 its class is unchecked against measurements; in RPA+rSE its class is unchecked against measurements", "RPA+rSE": -0.39, "RPA": -0.34, "r²SCAN+rVV10": -0.38, "rev-vdW-DF2": -0.34, "RPBE-D3": -0.39, "HSE06-D3": -0.58, "ωB97M-V": -0.44}, {"member": "fluorinated monoclinic HfO₂(-111), with 18.3 F per nm²", "note": "0.8 per nm²; Cl bonded to the surface's Hf at 2.46 Å, with 1 Ti–Cl bond much stretched, with 3 Hf–F bonds of the slab opened; counted from a metastable form of the clean slab; in r²SCAN+rVV10 its class is unchecked against measurements; its own record has a doubt; in RPA+rSE its class is unchecked against measurements", "RPA+rSE": -1.23, "RPA": -0.99, "r²SCAN+rVV10": -1.04, "rev-vdW-DF2": -0.67, "RPBE-D3": -0.37, "HSE06-D3": -1.23, "ωB97M-V": -1.1}, {"member": "hydroxylated monoclinic HfO₂(-111), with 2.3 terminal OH and 2.3 bridging OH per nm²", "note": "0.8 per nm²; Ti bonded to the surface's O at 1.75 Å, hydrogen-bonded, with 1 O–H bond of the slab opened; in r²SCAN+rVV10 its class is unchecked against measurements; in RPA+rSE its class is unchecked against measurements", "RPA+rSE": -2.44, "RPA": -2.23, "r²SCAN+rVV10": -2.45, "rev-vdW-DF2": -1.99, "RPBE-D3": -1.87, "HSE06-D3": -2.73, "ωB97M-V": -2.6}, {"member": "hydroxylated monoclinic HfO₂(-111), with 2.3 terminal OH, 2.3 bridging OH and 2.3 H₂O per nm²", "note": "0.8 per nm²; Ti bonded to the surface's O at 1.69 Å, hydrogen-bonded, with 1 Ti–Cl bond much stretched, with 1 O–H bond of the slab opened; in r²SCAN+rVV10 its class is unchecked against measurements; its own record has a doubt; in RPA+rSE its class is unchecked against measurements", "RPA+rSE": -1.95, "RPA": -2.02, "r²SCAN+rVV10": -2.27, "rev-vdW-DF2": -1.82, "RPBE-D3": -1.8, "HSE06-D3": -2.61, "ωB97M-V": -2.39}], "agreement": {"margin": 0.05, "all methods": {"on_each_member's_sign": {"agree": 5, "disagree": 0}, "on_each_pair's_order": {"agree": 9, "disagree": 0, "too_close_to_tell": 1}}, "RPA against RPA+rSE": {"on_each_member's_sign": {"agree": 5, "disagree": 0}, "on_each_pair's_order": {"agree": 10, "disagree": 0}, "mean_difference": 0.134, "mean_absolute_difference_as_percent_of_the_mean_size": 8.9, "mean_absolute_difference_in_changes_between_members_as_percent_of_their_mean_size": 12.2}, "r²SCAN+rVV10 against RPA+rSE": {"on_each_member's_sign": {"agree": 5, "disagree": 0}, "on_each_pair's_order": {"agree": 10, "disagree": 0}, "mean_difference": -0.024, "mean_absolute_difference_as_percent_of_the_mean_size": 5.9, "mean_absolute_difference_in_changes_between_members_as_percent_of_their_mean_size": 15.6}, "rev-vdW-DF2 against RPA+rSE": {"on_each_member's_sign": {"agree": 5, "disagree": 0}, "on_each_pair's_order": {"agree": 10, "disagree": 0}, "mean_difference": 0.348, "mean_absolute_difference_as_percent_of_the_mean_size": 19.1, "mean_absolute_difference_in_changes_between_members_as_percent_of_their_mean_size": 21.7}, "RPBE-D3 against RPA+rSE": {"on_each_member's_sign": {"agree": 5, "disagree": 0}, "on_each_pair's_order": {"agree": 9, "disagree": 0, "too_close_to_tell": 1}, "mean_difference": 0.486, "mean_absolute_difference_as_percent_of_the_mean_size": 26.6, "mean_absolute_difference_in_changes_between_members_as_percent_of_their_mean_size": 36.4}, "HSE06-D3 against RPA+rSE": {"on_each_member's_sign": {"agree": 5, "disagree": 0}, "on_each_pair's_order": {"agree": 10, "disagree": 0}, "mean_difference": -0.282, "mean_absolute_difference_as_percent_of_the_mean_size": 15.5, "mean_absolute_difference_in_changes_between_members_as_percent_of_their_mean_size": 21.4}, "ωB97M-V against RPA+rSE": {"on_each_member's_sign": {"agree": 5, "disagree": 0}, "on_each_pair's_order": {"agree": 10, "disagree": 0}, "mean_difference": -0.144, "mean_absolute_difference_as_percent_of_the_mean_size": 10.7, "mean_absolute_difference_in_changes_between_members_as_percent_of_their_mean_size": 19.4}}}]}